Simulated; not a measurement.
{"formula": "Sr2Rh2Ge", "space_group": "Fdd2", "property": "plasma frequency and Fermi velocity", "method": {"name": "r²SCAN", "program": "The DFT code and BoltzTraP2 26.3.1", "known_error": "In our tests on 28 metals, its plasma frequencies missed the measured ones by 13% in the median and were mostly too high, most of all in the magnets Fe and FeSn, at 1.7 and 2.6 times the measured."}, "notes": ["BoltzTraP2 interpolated the bands from 195 irreducible k-points. The sums over the Fermi surface are at 300 K, without spin–orbit coupling. The plasma frequency is Drude's, unscreened. All electrons are taken to have one mean free path λ, which isn't calculated. Correlations that make electrons heavier are left out."], "structure": {"cell": {"a": 10.41, "b": 15.026, "c": 5.941}, "sites": [["Sr", "16b", 0.0791, 0.2013, 0], ["Rh", "16b", 0.0942, 0.1299, 0.4917], ["Ge", "8a", 0, 0, 0.2963]], "relaxed_in": "r²SCAN", "starting_structure": "a guess, made by putting other elements into another crystal's structure, and relaxing or resizing it with learned potentials"}, "values": {"plasma_frequency_eV": 2.53, "rms_fermi_velocity_1e5_m_per_s": 3.76, "resistivity_times_mean_free_path_1e-16_ohm_m2": 30.1, "lowest_plasma_frequency_eV": 1.78, "highest_plasma_frequency_eV": 3.28, "resistivity_times_mean_free_path_along_best_axis_1e-16_ohm_m2": 18.7, "resistivity_times_mean_free_path_along_worst_axis_1e-16_ohm_m2": 51.8}, "ground_state": {"method": "r²SCAN", "program": "dft", "energy_above_hull_meV_per_atom": 0, "magnetic_order": "none"}, "notes_on_the_results": {"notes": ["The plasma frequency is 3.28 eV along b, 2.29 along a and 1.78 along c, with a root mean square of 2.53. On their own k-mesh, these sums have 0.40 states per eV and atom at the Fermi level.", "The resistivity times λ is 18.7 × 10⁻¹⁶ Ω m² along b, 37.5 along a and 51.8 along c, with a harmonic mean of 30.1."]}, "run_times": {"this_property": ["r²SCAN single point with band energies, 3 runs (10 atoms, 240 k-points): from 14 s (bands at 70 k-points) to 39 s (bands at 320 k-points) on 16 vCPUs (AMD EPYC), summing to 77 s.", "BoltzTraP2, band interpolation and Boltzmann transport, 2 runs (10 atoms, 4 bands): 2 s (70 irreducible k-points) and 2 s (195 irreducible k-points) on 4 vCPUs (AMD EPYC).", "Together these used 21 vCPU-minutes."]}}